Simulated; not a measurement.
{"series": "Thermal ALD on HfSi(210) with SiH4", "what_changes": "the metal's precursor", "about": "These values are gathered from the members' own records, and the series may have further members that aren't given here. A pair of members is compared in the methods that have both. The methods disagree on it if two put it in opposite orders, each by more than any stated margin, and it's otherwise too close to tell if one is within that margin. Signs are counted likewise. A percentage is null where the mean size is within the margin. Agreement between methods doesn't show that they're right.", "quantities": [{"quantity": "the lowest temperature at which one dose of the precursor by itself leaves a C atom a nm² in broken ligands, in K", "methods_and_checks": ["Our own mean-field simulations of thermal ALD on one face of the film, every 25 °C from 50 to 650 °C, with rate constants from plane-wave DFT: rev-vdW-DF2's structures and vibrations, and each functional's single points. Doses are 10 Pa of the precursor for 2 s and 100 Pa of each co-reactant for 10 s. optB88-vdW is close kin to rev-vdW-DF2, and RPBE has no dispersion, which can give a molecule a false barrier to landing. The model has only the film's own surface and buries free carbon only where a quantity says so, so it can miss the decomposition that ends a real window. It assumes that by-products never return, so that an uphill cycle can run, that a dose of Si or B limits itself, and that just one layer of a compound film can react in a cycle, and mixes freely. It also assumes that H and a co-reactant's own species don't crowd the precursor's, though in DFT's layers they do. Many windows rest on that, so a note gives rev-vdW-DF2's value with shared crowding where it differs. Each cycle has its own list of steps, whose choice can change a carbon-bearing precursor's growth hundreds of times, and decide whether there is any. A full layer can jam, since a step's products need their whole size in it, which can give a false lack of growth. Growth can be very sensitive to those sizes: making one residue 7% smaller cut one cycle's a hundredfold, and giving fragments that differ only in H their own sizes, in place of one, moved some onsets by over 200 K, in several functionals alike. Growth counts as the film's where it's near its composition, the precursor doesn't go on depositing with its residues, and no one foreign solid stays favoured, with over one atom a nm² of its foreign elements on the face, through all the doses (in unlimited growth, the precursor's) of the last cycle, or of most of the last ones where they swing. One usually is after some dose, so a real film may be impure. Growth doesn't count as self-limited where a longer dose of the precursor, or of a co-reactant with Al or Zn, was found to raise the deposit steeply, to several layers. All four functionals put every checked deposition from a halide, a carbonyl or RuO4 too far uphill, by about half of its enthalpy's mean size, so a lack of growth, or etching, may be false even where they agree. This model missed our pass mark against published processes (70% of each outcome right, and temperatures within 50 K, better than guessing their median and 75% in order). So did an earlier version, whose cases guided its changes. It ran at its own doses, on flat faces, and is fitted to no case, but wasn't built blind to any. Growth counted, self-limited or not, at any temperature that the paper tried, unless one foreign solid stayed favoured. The figures are rev-vdW-DF2's. Its new cases are too few for a pass. Of 6 processes that grew the metal, it grew it in 3, but all of those are just old cases with one more dose. In 6 that grew an oxide or a nitride, it grew no metal, but nothing else either. For 7 precursors, its temperatures of decomposition were a mean 219 K from the published ones (42% of the absolute temperature; +162 K with its sign), or 120 K (23%; +40 K) if their carbon can become graphite, against 85 K for guessing their median. Many of the published ones are only upper bounds, and one is disputed. On the old cases, which are no test of the changes, it grew the metal in 19 of the 24 that did (RPBE in 4, and rev-vdW-DF2 in 2 if every adsorbate crowds every other), and wrongly in 3 of the 11 that didn't. It was off by 78 K (16%; +58 K) in 18 lowest reported temperatures of growth, against 47 K for guessing, and by 267 K (50%; +255 K) in 8 of decomposition, or 126 K (24%; +37 K) with graphite, against 86 K. Temperatures outside 50 to 650 °C count as those ends, and without graphite 9 of the 15 precursors didn't decompose below 650 °C. Most of the processes that grew the metal burn the ligands of Ru, Rh or Ir, and none confirms the model's growth from a chloride, or of a silicide or an aluminide. The model also missed our pass mark on published processes for Co, Cu, Ni, Pt, W and four nitrides, with no silicide or aluminide among them. They were listed beforehand, but the model was then changed after runs on closely related cycles, and a few weren't calculated. In rev-vdW-DF2 it grew the metal in 13 of 15 that did (7 if every adsorbate crowds every other, and 4 in RPBE), though two of those were only a Cu precursor's own decomposition. The count stayed at 13 until more of nitrogen's steps were added, which made it 14, but that came after these results had been seen, so the gain is no test. It grew the metal in just 2 of 12 more that had been set aside as poorer tests. It grew a conducting nitride in 2 of 10 that did, and only from 450 °C. Of 28 that gave an oxide, another nitride or nothing, it wrongly grew the conductor in 11 (4 with that crowding), and nothing in 14. With O₂ or O₃ as the only co-reactant, all 12 processes of Co, Cu, Ni and W really gave oxides, but it gave the metal in 7. It was off by a mean 122 K (23% of the absolute temperature; +89 K with its sign) in 11 lowest reported temperatures of growth, most of all on the nitrides, against 79 K for guessing their median. In 11 temperatures of decomposition, many only bounds and none on Cu or Ni, it was off by 264 K (51%; +264 K), or 135 K (26%; +84 K) with graphite, against 66 K. Those figures count as 650 °C the 2 that didn't grow below that, and the 7 that didn't decompose (1 with graphite)."], "members": [{"member": "Hf(CH3)2Cp2", "note": "None up to 923 K in RPBE. Perhaps lower in optB88-vdW. With shared crowding, 373 K. The precursor's carbon has no sink in the model's main runs, so any that stays shuts the face, and limits the growth by assumption. A lack of deposition by the precursor alone, or a window's upper end, is therefore no sign that it's stable. In the other limit, if its carbon can also become graphite with no barrier, which may be too easy, the precursor alone first goes on depositing at 575 °C in rev-vdW-DF2. Only bare C atoms and chains become graphite, so any other fragments can jam the face, and delay that by over 100 K."}, {"member": "Hf(CH3O)(MeCp)2(CH3)", "note": "None up to 923 K in RPBE. Perhaps lower in rev-vdW-DF2. With shared crowding, 373 K. The precursor's carbon has no sink in the model's main runs, so any that stays shuts the face, and limits the growth by assumption. A lack of deposition by the precursor alone, or a window's upper end, is therefore no sign that it's stable. In the other limit, if its carbon can also become graphite with no barrier, which may be too easy, the precursor alone first goes on depositing at 650 °C in rev-vdW-DF2. Only bare C atoms and chains become graphite, so any other fragments can jam the face, and delay that by over 100 K.", "optB88-vdW": 373.0}, {"member": "Hf(N(CH3)2)3Cp", "note": "None up to 923 K in RPBE. Perhaps lower in rev-vdW-DF2. The precursor's carbon has no sink in the model's main runs, so any that stays shuts the face, and limits the growth by assumption. A lack of deposition by the precursor alone, or a window's upper end, is therefore no sign that it's stable. In the other limit, if its carbon can also become graphite with no barrier, which may be too easy, the precursor alone first goes on depositing at 575 °C in rev-vdW-DF2. Only bare C atoms and chains become graphite, so any other fragments can jam the face, and delay that by over 100 K.", "r²SCAN+rVV10": 423.0}, {"member": "Hf(N(CH3)2)4", "note": "None up to 923 K in RPBE. Perhaps lower in rev-vdW-DF2, r²SCAN+rVV10 and optB88-vdW. With shared crowding, 473 K. Any metal from the precursor by itself grows at this compound face's rates, though it would soon cover the face, so such growth may be false. The precursor's carbon has no sink in the model's main runs, so any that stays shuts the face, and limits the growth by assumption. A lack of deposition by the precursor alone, or a window's upper end, is therefore no sign that it's stable. In the other limit, if its carbon can also become graphite with no barrier, which may be too easy, the precursor alone first goes on depositing at 250 °C in rev-vdW-DF2. Only bare C atoms and chains become graphite, so any other fragments can jam the face, and delay that by over 100 K."}, {"member": "HfCp2Cl2", "note": "Perhaps lower in r²SCAN+rVV10 and optB88-vdW. With shared crowding, 373 K. The precursor's carbon has no sink in the model's main runs, so any that stays shuts the face, and limits the growth by assumption. A lack of deposition by the precursor alone, or a window's upper end, is therefore no sign that it's stable. In the other limit, if its carbon can also become graphite with no barrier, which may be too easy, the precursor alone first goes on depositing at 575 °C in rev-vdW-DF2. Only bare C atoms and chains become graphite, so any other fragments can jam the face, and delay that by over 100 K.", "RPBE": 723.0}, {"member": "HfCpCl3", "note": "None up to 923 K in RPBE. Perhaps lower in rev-vdW-DF2, r²SCAN+rVV10 and optB88-vdW. The precursor's carbon has no sink in the model's main runs, so any that stays shuts the face, and limits the growth by assumption. A lack of deposition by the precursor alone, or a window's upper end, is therefore no sign that it's stable. In the other limit, if its carbon can also become graphite with no barrier, which may be too easy, the precursor alone first goes on depositing at 575 °C in rev-vdW-DF2. Only bare C atoms and chains become graphite, so any other fragments can jam the face, and delay that by over 100 K."}]}, {"quantity": "the lowest temperature at which the precursor by itself goes on depositing if its carbon can also become graphite with no barrier, in K", "methods_and_checks": ["Our own mean-field simulations of thermal ALD on one face of the film, every 25 °C from 50 to 650 °C, with rate constants from plane-wave DFT: rev-vdW-DF2's structures and vibrations, and each functional's single points. Doses are 10 Pa of the precursor for 2 s and 100 Pa of each co-reactant for 10 s. optB88-vdW is close kin to rev-vdW-DF2, and RPBE has no dispersion, which can give a molecule a false barrier to landing. The model has only the film's own surface and buries free carbon only where a quantity says so, so it can miss the decomposition that ends a real window. It assumes that by-products never return, so that an uphill cycle can run, that a dose of Si or B limits itself, and that just one layer of a compound film can react in a cycle, and mixes freely. It also assumes that H and a co-reactant's own species don't crowd the precursor's, though in DFT's layers they do. Many windows rest on that, so a note gives rev-vdW-DF2's value with shared crowding where it differs. Each cycle has its own list of steps, whose choice can change a carbon-bearing precursor's growth hundreds of times, and decide whether there is any. A full layer can jam, since a step's products need their whole size in it, which can give a false lack of growth. Growth can be very sensitive to those sizes: making one residue 7% smaller cut one cycle's a hundredfold, and giving fragments that differ only in H their own sizes, in place of one, moved some onsets by over 200 K, in several functionals alike. Growth counts as the film's where it's near its composition, the precursor doesn't go on depositing with its residues, and no one foreign solid stays favoured, with over one atom a nm² of its foreign elements on the face, through all the doses (in unlimited growth, the precursor's) of the last cycle, or of most of the last ones where they swing. One usually is after some dose, so a real film may be impure. Growth doesn't count as self-limited where a longer dose of the precursor, or of a co-reactant with Al or Zn, was found to raise the deposit steeply, to several layers. All four functionals put every checked deposition from a halide, a carbonyl or RuO4 too far uphill, by about half of its enthalpy's mean size, so a lack of growth, or etching, may be false even where they agree. This model missed our pass mark against published processes (70% of each outcome right, and temperatures within 50 K, better than guessing their median and 75% in order). So did an earlier version, whose cases guided its changes. It ran at its own doses, on flat faces, and is fitted to no case, but wasn't built blind to any. Growth counted, self-limited or not, at any temperature that the paper tried, unless one foreign solid stayed favoured. The figures are rev-vdW-DF2's. Its new cases are too few for a pass. Of 6 processes that grew the metal, it grew it in 3, but all of those are just old cases with one more dose. In 6 that grew an oxide or a nitride, it grew no metal, but nothing else either. For 7 precursors, its temperatures of decomposition were a mean 219 K from the published ones (42% of the absolute temperature; +162 K with its sign), or 120 K (23%; +40 K) if their carbon can become graphite, against 85 K for guessing their median. Many of the published ones are only upper bounds, and one is disputed. On the old cases, which are no test of the changes, it grew the metal in 19 of the 24 that did (RPBE in 4, and rev-vdW-DF2 in 2 if every adsorbate crowds every other), and wrongly in 3 of the 11 that didn't. It was off by 78 K (16%; +58 K) in 18 lowest reported temperatures of growth, against 47 K for guessing, and by 267 K (50%; +255 K) in 8 of decomposition, or 126 K (24%; +37 K) with graphite, against 86 K. Temperatures outside 50 to 650 °C count as those ends, and without graphite 9 of the 15 precursors didn't decompose below 650 °C. Most of the processes that grew the metal burn the ligands of Ru, Rh or Ir, and none confirms the model's growth from a chloride, or of a silicide or an aluminide. The model also missed our pass mark on published processes for Co, Cu, Ni, Pt, W and four nitrides, with no silicide or aluminide among them. They were listed beforehand, but the model was then changed after runs on closely related cycles, and a few weren't calculated. In rev-vdW-DF2 it grew the metal in 13 of 15 that did (7 if every adsorbate crowds every other, and 4 in RPBE), though two of those were only a Cu precursor's own decomposition. The count stayed at 13 until more of nitrogen's steps were added, which made it 14, but that came after these results had been seen, so the gain is no test. It grew the metal in just 2 of 12 more that had been set aside as poorer tests. It grew a conducting nitride in 2 of 10 that did, and only from 450 °C. Of 28 that gave an oxide, another nitride or nothing, it wrongly grew the conductor in 11 (4 with that crowding), and nothing in 14. With O₂ or O₃ as the only co-reactant, all 12 processes of Co, Cu, Ni and W really gave oxides, but it gave the metal in 7. It was off by a mean 122 K (23% of the absolute temperature; +89 K with its sign) in 11 lowest reported temperatures of growth, most of all on the nitrides, against 79 K for guessing their median. In 11 temperatures of decomposition, many only bounds and none on Cu or Ni, it was off by 264 K (51%; +264 K), or 135 K (26%; +84 K) with graphite, against 66 K. Those figures count as 650 °C the 2 that didn't grow below that, and the 7 that didn't decompose (1 with graphite)."], "members": [{"member": "Hf(CH3)2Cp2", "note": "No temperature can be given in r²SCAN+rVV10 and RPBE. With shared crowding, 873 K. The precursor's carbon has no sink in the model's main runs, so any that stays shuts the face, and limits the growth by assumption. A lack of deposition by the precursor alone, or a window's upper end, is therefore no sign that it's stable. In the other limit, if its carbon can also become graphite with no barrier, which may be too easy, the precursor alone first goes on depositing at 575 °C in rev-vdW-DF2. Only bare C atoms and chains become graphite, so any other fragments can jam the face, and delay that by over 100 K.", "rev-vdW-DF2": 848.0, "optB88-vdW": 823.0}, {"member": "Hf(CH3O)(MeCp)2(CH3)", "note": "No temperature can be given in r²SCAN+rVV10 and RPBE. The precursor's carbon has no sink in the model's main runs, so any that stays shuts the face, and limits the growth by assumption. A lack of deposition by the precursor alone, or a window's upper end, is therefore no sign that it's stable. In the other limit, if its carbon can also become graphite with no barrier, which may be too easy, the precursor alone first goes on depositing at 650 °C in rev-vdW-DF2. Only bare C atoms and chains become graphite, so any other fragments can jam the face, and delay that by over 100 K.", "rev-vdW-DF2": 923.0, "optB88-vdW": 898.0}, {"member": "Hf(N(CH3)2)3Cp", "note": "No temperature can be given in RPBE. The precursor's carbon has no sink in the model's main runs, so any that stays shuts the face, and limits the growth by assumption. A lack of deposition by the precursor alone, or a window's upper end, is therefore no sign that it's stable. In the other limit, if its carbon can also become graphite with no barrier, which may be too easy, the precursor alone first goes on depositing at 575 °C in rev-vdW-DF2. Only bare C atoms and chains become graphite, so any other fragments can jam the face, and delay that by over 100 K.", "rev-vdW-DF2": 848.0, "r²SCAN+rVV10": 923.0, "optB88-vdW": 798.0}, {"member": "Hf(N(CH3)2)4", "note": "No temperature can be given in RPBE. With shared crowding, 548 K. Any metal from the precursor by itself grows at this compound face's rates, though it would soon cover the face, so such growth may be false. The precursor's carbon has no sink in the model's main runs, so any that stays shuts the face, and limits the growth by assumption. A lack of deposition by the precursor alone, or a window's upper end, is therefore no sign that it's stable. In the other limit, if its carbon can also become graphite with no barrier, which may be too easy, the precursor alone first goes on depositing at 250 °C in rev-vdW-DF2. Only bare C atoms and chains become graphite, so any other fragments can jam the face, and delay that by over 100 K.", "rev-vdW-DF2": 523.0, "r²SCAN+rVV10": 623.0, "optB88-vdW": 548.0}, {"member": "HfCp2Cl2", "note": "No temperature can be given in r²SCAN+rVV10. With shared crowding, 798 K. The precursor's carbon has no sink in the model's main runs, so any that stays shuts the face, and limits the growth by assumption. A lack of deposition by the precursor alone, or a window's upper end, is therefore no sign that it's stable. In the other limit, if its carbon can also become graphite with no barrier, which may be too easy, the precursor alone first goes on depositing at 575 °C in rev-vdW-DF2. Only bare C atoms and chains become graphite, so any other fragments can jam the face, and delay that by over 100 K.", "rev-vdW-DF2": 848.0, "optB88-vdW": 748.0, "RPBE": 823.0}, {"member": "HfCpCl3", "note": "No temperature can be given in r²SCAN+rVV10 and RPBE. The precursor's carbon has no sink in the model's main runs, so any that stays shuts the face, and limits the growth by assumption. A lack of deposition by the precursor alone, or a window's upper end, is therefore no sign that it's stable. In the other limit, if its carbon can also become graphite with no barrier, which may be too easy, the precursor alone first goes on depositing at 575 °C in rev-vdW-DF2. Only bare C atoms and chains become graphite, so any other fragments can jam the face, and delay that by over 100 K.", "rev-vdW-DF2": 848.0, "optB88-vdW": 798.0}], "agreement": {"margin": 25.0, "all methods but RPBE": {"on_each_member's_sign": {"agree": 6, "disagree": 0}, "on_each_pair's_order": {"agree": 9, "disagree": 0, "too_close_to_tell": 6}}, "all methods": {"on_each_member's_sign": {"agree": 6, "disagree": 0}, "on_each_pair's_order": {"agree": 9, "disagree": 0, "too_close_to_tell": 6}}, "optB88-vdW against rev-vdW-DF2": {"on_each_member's_sign": {"agree": 6, "disagree": 0}, "on_each_pair's_order": {"agree": 9, "disagree": 0, "too_close_to_tell": 6}, "mean_difference": -37.5, "mean_absolute_difference_as_percent_of_the_mean_size": 5.7, "mean_absolute_difference_in_changes_between_members_as_percent_of_their_mean_size": 36.2}, "r²SCAN+rVV10 against rev-vdW-DF2": {"on_each_member's_sign": {"agree": 2, "disagree": 0}, "on_each_pair's_order": {"agree": 1, "disagree": 0}, "mean_difference": 87.5, "mean_absolute_difference_as_percent_of_the_mean_size": 12.8, "mean_absolute_difference_in_changes_between_members_as_percent_of_their_mean_size": 7.7}}}, {"quantity": "the width of the film's window of self-limited growth up to 400 °C, in K (25 for each temperature in it)", "methods_and_checks": ["Our own mean-field simulations of thermal ALD on one face of the film, every 25 °C from 50 to 650 °C, with rate constants from plane-wave DFT: rev-vdW-DF2's structures and vibrations, and each functional's single points. Doses are 10 Pa of the precursor for 2 s and 100 Pa of each co-reactant for 10 s. optB88-vdW is close kin to rev-vdW-DF2, and RPBE has no dispersion, which can give a molecule a false barrier to landing. The model has only the film's own surface and buries free carbon only where a quantity says so, so it can miss the decomposition that ends a real window. It assumes that by-products never return, so that an uphill cycle can run, that a dose of Si or B limits itself, and that just one layer of a compound film can react in a cycle, and mixes freely. It also assumes that H and a co-reactant's own species don't crowd the precursor's, though in DFT's layers they do. Many windows rest on that, so a note gives rev-vdW-DF2's value with shared crowding where it differs. Each cycle has its own list of steps, whose choice can change a carbon-bearing precursor's growth hundreds of times, and decide whether there is any. A full layer can jam, since a step's products need their whole size in it, which can give a false lack of growth. Growth can be very sensitive to those sizes: making one residue 7% smaller cut one cycle's a hundredfold, and giving fragments that differ only in H their own sizes, in place of one, moved some onsets by over 200 K, in several functionals alike. Growth counts as the film's where it's near its composition, the precursor doesn't go on depositing with its residues, and no one foreign solid stays favoured, with over one atom a nm² of its foreign elements on the face, through all the doses (in unlimited growth, the precursor's) of the last cycle, or of most of the last ones where they swing. One usually is after some dose, so a real film may be impure. Growth doesn't count as self-limited where a longer dose of the precursor, or of a co-reactant with Al or Zn, was found to raise the deposit steeply, to several layers. All four functionals put every checked deposition from a halide, a carbonyl or RuO4 too far uphill, by about half of its enthalpy's mean size, so a lack of growth, or etching, may be false even where they agree. This model missed our pass mark against published processes (70% of each outcome right, and temperatures within 50 K, better than guessing their median and 75% in order). So did an earlier version, whose cases guided its changes. It ran at its own doses, on flat faces, and is fitted to no case, but wasn't built blind to any. Growth counted, self-limited or not, at any temperature that the paper tried, unless one foreign solid stayed favoured. The figures are rev-vdW-DF2's. Its new cases are too few for a pass. Of 6 processes that grew the metal, it grew it in 3, but all of those are just old cases with one more dose. In 6 that grew an oxide or a nitride, it grew no metal, but nothing else either. For 7 precursors, its temperatures of decomposition were a mean 219 K from the published ones (42% of the absolute temperature; +162 K with its sign), or 120 K (23%; +40 K) if their carbon can become graphite, against 85 K for guessing their median. Many of the published ones are only upper bounds, and one is disputed. On the old cases, which are no test of the changes, it grew the metal in 19 of the 24 that did (RPBE in 4, and rev-vdW-DF2 in 2 if every adsorbate crowds every other), and wrongly in 3 of the 11 that didn't. It was off by 78 K (16%; +58 K) in 18 lowest reported temperatures of growth, against 47 K for guessing, and by 267 K (50%; +255 K) in 8 of decomposition, or 126 K (24%; +37 K) with graphite, against 86 K. Temperatures outside 50 to 650 °C count as those ends, and without graphite 9 of the 15 precursors didn't decompose below 650 °C. Most of the processes that grew the metal burn the ligands of Ru, Rh or Ir, and none confirms the model's growth from a chloride, or of a silicide or an aluminide. The model also missed our pass mark on published processes for Co, Cu, Ni, Pt, W and four nitrides, with no silicide or aluminide among them. They were listed beforehand, but the model was then changed after runs on closely related cycles, and a few weren't calculated. In rev-vdW-DF2 it grew the metal in 13 of 15 that did (7 if every adsorbate crowds every other, and 4 in RPBE), though two of those were only a Cu precursor's own decomposition. The count stayed at 13 until more of nitrogen's steps were added, which made it 14, but that came after these results had been seen, so the gain is no test. It grew the metal in just 2 of 12 more that had been set aside as poorer tests. It grew a conducting nitride in 2 of 10 that did, and only from 450 °C. Of 28 that gave an oxide, another nitride or nothing, it wrongly grew the conductor in 11 (4 with that crowding), and nothing in 14. With O₂ or O₃ as the only co-reactant, all 12 processes of Co, Cu, Ni and W really gave oxides, but it gave the metal in 7. It was off by a mean 122 K (23% of the absolute temperature; +89 K with its sign) in 11 lowest reported temperatures of growth, most of all on the nitrides, against 79 K for guessing their median. In 11 temperatures of decomposition, many only bounds and none on Cu or Ni, it was off by 264 K (51%; +264 K), or 135 K (26%; +84 K) with graphite, against 66 K. Those figures count as 650 °C the 2 that didn't grow below that, and the 7 that didn't decompose (1 with graphite)."], "members": [{"member": "Hf(CH3)2Cp2", "note": "The precursor's carbon has no sink in the model's main runs, so any that stays shuts the face, and limits the growth by assumption. A lack of deposition by the precursor alone, or a window's upper end, is therefore no sign that it's stable. In the other limit, if its carbon can also become graphite with no barrier, which may be too easy, the precursor alone first goes on depositing at 575 °C in rev-vdW-DF2. Only bare C atoms and chains become graphite, so any other fragments can jam the face, and delay that by over 100 K.", "rev-vdW-DF2": 0.0, "r²SCAN+rVV10": 0.0, "optB88-vdW": 0.0, "RPBE": 0.0}, {"member": "Hf(CH3O)(MeCp)2(CH3)", "note": "The precursor's carbon has no sink in the model's main runs, so any that stays shuts the face, and limits the growth by assumption. A lack of deposition by the precursor alone, or a window's upper end, is therefore no sign that it's stable. In the other limit, if its carbon can also become graphite with no barrier, which may be too easy, the precursor alone first goes on depositing at 650 °C in rev-vdW-DF2. Only bare C atoms and chains become graphite, so any other fragments can jam the face, and delay that by over 100 K.", "rev-vdW-DF2": 0.0, "r²SCAN+rVV10": 0.0, "optB88-vdW": 0.0, "RPBE": 0.0}, {"member": "Hf(N(CH3)2)3Cp", "note": "The precursor's carbon has no sink in the model's main runs, so any that stays shuts the face, and limits the growth by assumption. A lack of deposition by the precursor alone, or a window's upper end, is therefore no sign that it's stable. In the other limit, if its carbon can also become graphite with no barrier, which may be too easy, the precursor alone first goes on depositing at 575 °C in rev-vdW-DF2. Only bare C atoms and chains become graphite, so any other fragments can jam the face, and delay that by over 100 K.", "rev-vdW-DF2": 0.0, "r²SCAN+rVV10": 0.0, "optB88-vdW": 0.0, "RPBE": 0.0}, {"member": "Hf(N(CH3)2)4", "note": "Any metal from the precursor by itself grows at this compound face's rates, though it would soon cover the face, so such growth may be false. The precursor's carbon has no sink in the model's main runs, so any that stays shuts the face, and limits the growth by assumption. A lack of deposition by the precursor alone, or a window's upper end, is therefore no sign that it's stable. In the other limit, if its carbon can also become graphite with no barrier, which may be too easy, the precursor alone first goes on depositing at 250 °C in rev-vdW-DF2. Only bare C atoms and chains become graphite, so any other fragments can jam the face, and delay that by over 100 K.", "rev-vdW-DF2": 0.0, "r²SCAN+rVV10": 0.0, "optB88-vdW": 0.0, "RPBE": 0.0}, {"member": "HfBr4", "rev-vdW-DF2": 0.0, "r²SCAN+rVV10": 0.0, "optB88-vdW": 0.0, "RPBE": 0.0}, {"member": "HfCl4", "rev-vdW-DF2": 0.0, "r²SCAN+rVV10": 0.0, "optB88-vdW": 0.0, "RPBE": 0.0}, {"member": "HfCp2Cl2", "note": "The precursor's carbon has no sink in the model's main runs, so any that stays shuts the face, and limits the growth by assumption. A lack of deposition by the precursor alone, or a window's upper end, is therefore no sign that it's stable. In the other limit, if its carbon can also become graphite with no barrier, which may be too easy, the precursor alone first goes on depositing at 575 °C in rev-vdW-DF2. Only bare C atoms and chains become graphite, so any other fragments can jam the face, and delay that by over 100 K.", "rev-vdW-DF2": 0.0, "r²SCAN+rVV10": 0.0, "optB88-vdW": 0.0, "RPBE": 0.0}, {"member": "HfCpCl3", "note": "The precursor's carbon has no sink in the model's main runs, so any that stays shuts the face, and limits the growth by assumption. A lack of deposition by the precursor alone, or a window's upper end, is therefore no sign that it's stable. In the other limit, if its carbon can also become graphite with no barrier, which may be too easy, the precursor alone first goes on depositing at 575 °C in rev-vdW-DF2. Only bare C atoms and chains become graphite, so any other fragments can jam the face, and delay that by over 100 K.", "rev-vdW-DF2": 0.0, "r²SCAN+rVV10": 0.0, "optB88-vdW": 0.0, "RPBE": 0.0}, {"member": "HfF4", "note": "HfF3 leaves as fast as its vapour pressure in the model allows at 575 °C in r²SCAN+rVV10. That rate is an upper bound, and the pressure can be several powers of ten off, so any etching, onset or end of growth there is unsure. In rev-vdW-DF2 HfF4's dose is over 10,000 times its vapour pressure at 50 to 225 °C, so it would probably just condense there. The model doesn't let it, so any growth there may be false.", "rev-vdW-DF2": 0.0, "r²SCAN+rVV10": 0.0, "optB88-vdW": 0.0, "RPBE": 0.0}, {"member": "HfI4", "rev-vdW-DF2": 0.0, "r²SCAN+rVV10": 0.0, "optB88-vdW": 0.0, "RPBE": 0.0}], "agreement": {"margin": 25.0, "all methods but RPBE": {"on_each_member's_sign": {"agree": 0, "disagree": 0, "too_close_to_tell": 10}, "on_each_pair's_order": {"agree": 0, "disagree": 0, "too_close_to_tell": 45}}, "all methods": {"on_each_member's_sign": {"agree": 0, "disagree": 0, "too_close_to_tell": 10}, "on_each_pair's_order": {"agree": 0, "disagree": 0, "too_close_to_tell": 45}}, "r²SCAN+rVV10 against rev-vdW-DF2": {"on_each_member's_sign": {"agree": 0, "disagree": 0, "too_close_to_tell": 10}, "on_each_pair's_order": {"agree": 0, "disagree": 0, "too_close_to_tell": 45}, "mean_difference": 0.0, "mean_absolute_difference_as_percent_of_the_mean_size": null, "mean_absolute_difference_in_changes_between_members_as_percent_of_their_mean_size": null}, "optB88-vdW against rev-vdW-DF2": {"on_each_member's_sign": {"agree": 0, "disagree": 0, "too_close_to_tell": 10}, "on_each_pair's_order": {"agree": 0, "disagree": 0, "too_close_to_tell": 45}, "mean_difference": 0.0, "mean_absolute_difference_as_percent_of_the_mean_size": null, "mean_absolute_difference_in_changes_between_members_as_percent_of_their_mean_size": null}, "RPBE against rev-vdW-DF2": {"on_each_member's_sign": {"agree": 0, "disagree": 0, "too_close_to_tell": 10}, "on_each_pair's_order": {"agree": 0, "disagree": 0, "too_close_to_tell": 45}, "mean_difference": 0.0, "mean_absolute_difference_as_percent_of_the_mean_size": null, "mean_absolute_difference_in_changes_between_members_as_percent_of_their_mean_size": null}}}]}